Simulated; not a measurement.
{"material": "I4/mcm SrS₂(001) on Fm-3m CaTe(100)", "family": "junctions of semiconductors and insulators", "design": {"substrate": "CaTe", "film": "SrS2", "fit": 1}, "method": "One abrupt interface between two stoichiometric slabs in vacuum, at 0 K, with the film strained to the substrate. Indices are on the axes of each space group's standard setting. Each crystal was relaxed beforehand in r²SCAN+rVV10 in VASP. The learned potential PET-MAD ranked its faces and endings, and with D3 chose the arrangement, and but for magnetic metals and some other magnets set the film's thinning and inner displacements and each slab's far face, which DFT holds as they are. r²SCAN+rVV10 in our DFT code (PAW, 480 eV, dipole correction) relaxed up to 6 Å on each side of the interface, and the same atoms of each slab alone, for up to three pairs of endings. The values are those of the pair with the highest work of separation less the cost of its two cuts, which is the potential's less what the bare slabs gain in DFT. Band edges are those of the unstrained bulk crystals in HSE06, plus any spin–orbit shift from r²SCAN in VASP, lined up by the atoms' potentials in each slab's middle, and followed to the interface along any field there.", "check_against_measurements": {"summary": "The valence offsets were compared with published measurements on 103 pairs, whatever face was measured, and the conduction offsets on 40, many of them derived from measured gaps. They were 0.91 and 0.93 eV off (root mean square). Half of the valence offsets were within 0.38 eV, but 19 missed by over 1 eV, and the worst by 3.9 eV. Sorted afterwards, those with a face that is said to be made neutral by a partly filled plane, or with a warning of a field, did no better than predicting no change, and those with a gap of over 6 eV were about 1.2 eV off. The work and the dipole are unchecked. About a fifth of the library was added after this comparison: most of its magnets, ordered alloys and semimetals, every crystal of over 24 atoms, and those with Pr, Nd or a noble gas.", "properties": {"valence offset": {"bar": "missed, with a mean error in a change of 0.92 eV, against a bar of 0.35 and 1.76 for predicting no change", "least_change_taken_as_resolved": "0.95 eV"}, "conduction offset": {"bar": "missed, with a mean error in a change of 0.70 eV, against a bar of 0.35 and 1.42 for predicting no change", "least_change_taken_as_resolved": "0.95 eV"}}}, "known_limit": "Our DFT code often warns that a k-mesh, which is shifted off Γ, lacks the crystal's symmetry. For 107 bulk crystals with that warning, the HSE06 gaps were within 0.1 eV of VASP's. Its effect on the slabs is untested.", "warnings": ["Nothing tests how far the two crystals would react in time, or whether this interface could be grown. Other faces, endings or oxygen contents can give very different values."], "caution": "Some of these results are doubtful; see the notes after them.", "substrate": {"formula": "CaTe", "space_group": "Fm-3m", "lattice_lengths_A": [6.36, 6.36, 6.36], "face": "(100)", "cells_in_the_ending": 1, "outer_planes_before_relaxing": "CaTe, CaTe at 3.2 Å", "on_the_relaxed_bare_face": "each element's outermost atom lies at a depth of 0.0 Å for Te and 0.2 Å for Ca", "hse06_gap_eV": 2.02, "r2scan_rvv10_gap_without_spin_orbit_coupling_eV": 1.9, "spin_orbit_coupling_included": true, "bare_ionisation_energy_eV": 4.66, "bare_electron_affinity_eV": 2.63}, "film": {"formula": "SrS2", "space_group": "I4/mcm", "lattice_lengths_A": [6.103, 6.103, 7.635], "face": "(001)", "cells_in_the_ending": 1, "outer_planes_before_relaxing": "S₂, Sr₂ at 1.9 Å (the cut goes through a plane of S₄, and leaves it partly filled, with S₂)", "on_the_relaxed_bare_face": "each element's outermost atom lies at a depth of 0.0 Å for S and 1.5 Å for Sr", "note": "The lattice lengths are the unstrained crystal's, and the bare levels the strained film's.", "hse06_gap_eV": 2.38, "r2scan_rvv10_gap_without_spin_orbit_coupling_eV": 1.68, "spin_orbit_coupling_included": true, "bare_ionisation_energy_eV": 6.25, "bare_electron_affinity_eV": 3.88}, "fit": "1 cell of SrS₂(001) on 2 of CaTe(100), with [100] along [001], in 40.4 Å² and 54 atoms; the film is strained by +4.2% and +4.2% in the plane and −2.1% along its normal", "values": {"valence_offset_eV": -1.14, "conduction_offset_eV": -0.79, "work_of_separation_J_per_m2": 0.58, "shortest_distance_across_A": 2.89, "interface_dipole_eV": 0.46, "alignment": "staggered (type II), with the lower conduction edge in SrS₂ and the higher valence edge in CaTe"}, "standard_errors": {}, "definitions": {"valence_offset_eV": "The film's valence edge less the substrate's.", "conduction_offset_eV": "The film's conduction edge less the substrate's.", "work_of_separation_J_per_m2": "The energy to part the interface into two relaxed slabs, with the film still strained.", "shortest_distance_across_A": "The shortest distance between an atom of the substrate and one of the film.", "interface_dipole_eV": "How far joining raises the film's levels against the substrate's, from where a common vacuum level puts them."}, "search": ["the learned potential PET-MAD, with D3's dispersion, relaxed 32 placings, and has a work of separation of 0.57 J/m² for this one", "CaTe ends, before relaxing and in one cell of its face, in CaTe, CaTe at 3.2 Å", "SrS₂ ends, before relaxing and in one cell of its face, in S₂, Sr₂ at 1.9 Å (the cut goes through a plane of S₄, and leaves it partly filled, with S₂)"], "other_endings": [], "bonding": "shortest distance across 2.89 Å (S–Ca, the film's atom first); contacts within 1.17 times their covalent radii and 0.7 Å of both atoms' shortest: S–Ca 4.9 per nm² at 2.89 Å", "structure": {"cell_A": [[4.497, 4.497, 0.0], [-4.497, 4.497, 0.0], [0.0, 0.0, 50.4]], "symbols": "Ca Te Ca Te Ca Te Ca Te Ca Te Ca Te Ca Te Ca Te Ca Te Ca Te Ca Te Ca Te S S Sr Sr S S S S Sr Sr S S S S Sr Sr S S S S Sr Sr S S S S Sr Sr S S", "substrate_atoms": 24, "positions_from_the_learned_potential_A": [[-2.24, 6.74, 7.08], [-4.49, 4.5, 6.92], [-4.49, 4.5, 10.12], [-2.25, 6.75, 10.18], [2.25, 2.25, 13.33], [0.0, 0.0, 13.33], [0.0, 0.0, 16.51], [2.25, 2.25, 16.51], [2.25, 2.3, 19.75], [-4.45, 4.5, 19.65], [-4.33, 4.5, 22.83], [2.25, 2.43, 22.88], [-2.24, 2.25, 7.08], [0.0, 4.5, 6.92], [0.01, 4.5, 10.12], [-2.25, 2.25, 10.18], [-2.25, 2.25, 13.33], [0.0, 4.5, 13.33], [0.0, 4.5, 16.51], [-2.25, 2.25, 16.51], [2.25, 6.69, 19.75], [-0.05, 4.5, 19.65], [-0.16, 4.5, 22.83], [2.25, 6.57, 22.88], [-2.24, 5.54, 43.48], [-2.24, 3.45, 43.48], [0.01, 2.25, 41.97], [0.01, 6.74, 41.97], [2.26, 5.56, 40.19], [2.26, 3.44, 40.19], [-3.3, 4.5, 40.03], [-1.18, 4.49, 40.03], [0.01, 6.74, 38.23], [0.01, 2.25, 38.22], [-2.22, 5.55, 36.36], [-2.26, 3.43, 36.36], [1.2, 4.51, 36.36], [3.32, 4.48, 36.36], [0.01, 2.24, 34.5], [0.01, 6.74, 34.48], [2.28, 5.55, 32.62], [2.24, 3.43, 32.62], [-3.3, 4.51, 32.62], [-1.18, 4.48, 32.62], [0.01, 6.74, 30.76], [0.01, 2.25, 30.75], [-2.23, 5.56, 28.91], [-2.24, 3.43, 28.92], [1.19, 4.5, 28.77], [3.32, 4.49, 28.77], [0.01, 2.25, 27.02], [0.01, 6.74, 27.01], [-3.29, 4.5, 25.54], [-1.2, 4.49, 25.53]], "relaxed_positions_A": [[-2.24, 6.74, 7.08], [-4.49, 4.5, 6.92], [-4.49, 4.5, 10.12], [-2.25, 6.75, 10.18], [2.25, 2.25, 13.33], [0.0, 0.0, 13.33], [0.0, 0.0, 16.51], [2.25, 2.25, 16.51], [2.25, 2.3, 19.72], [-4.44, 4.5, 19.67], [-4.34, 4.5, 22.78], [2.25, 2.45, 22.95], [-2.24, 2.25, 7.08], [0.0, 4.5, 6.92], [0.01, 4.5, 10.12], [-2.25, 2.25, 10.18], [-2.25, 2.25, 13.33], [0.0, 4.5, 13.33], [0.0, 4.5, 16.51], [-2.25, 2.25, 16.51], [2.25, 6.69, 19.72], [-0.05, 4.5, 19.67], [-0.16, 4.5, 22.78], [2.25, 6.54, 22.95], [-2.24, 5.55, 43.33], [-2.24, 3.45, 43.34], [0.01, 2.25, 41.83], [0.01, 6.74, 41.83], [2.26, 5.56, 40.04], [2.26, 3.44, 40.04], [-3.3, 4.5, 39.88], [-1.18, 4.5, 39.89], [0.01, 6.74, 38.09], [0.01, 2.25, 38.07], [-2.22, 5.56, 36.21], [-2.26, 3.44, 36.21], [1.2, 4.52, 36.21], [3.32, 4.48, 36.21], [0.01, 2.25, 34.35], [0.01, 6.75, 34.34], [2.28, 5.56, 32.48], [2.24, 3.44, 32.48], [-3.3, 4.52, 32.48], [-1.18, 4.48, 32.48], [0.01, 6.74, 30.62], [0.01, 2.25, 30.6], [-2.24, 5.56, 28.84], [-2.24, 3.43, 28.84], [1.19, 4.5, 28.65], [3.32, 4.49, 28.65], [0.01, 2.25, 26.84], [0.01, 6.75, 26.84], [-3.29, 4.5, 25.48], [-1.2, 4.5, 25.48]], "largest_force_eV_per_A": 0.06}, "notes_on_the_results": {"warnings": ["In the slab of SrS₂, the elements' potentials have shifted from the bulk's by amounts that differ by 0.32 eV, and their mean places its edges.", "SrS₂'s bare levels, and so the dipole, are those of its partly filled plane, and may be far from a real surface's. So may the line-up, where the crystals hardly bond."]}, "run_times": ["structure search with the learned potential PET-MAD and D3 (54 atoms): 102 s on 16 vCPUs (Intel Xeon).", "r²SCAN+rVV10 potentials and edges of a bulk crystal in our DFT code, 2 runs (2 to 6 atoms): 4 to 5 s each on 16 vCPUs (AMD EPYC).", "HSE06 band edges of a bulk crystal in our DFT code, 2 runs (2 to 6 atoms): 4 to 10 s each on 16 vCPUs (AMD EPYC).", "r²SCAN+rVV10 relaxation of a slab in our DFT code, 3 runs (24 to 54 atoms): 33 to 331 s each on 16 vCPUs (AMD EPYC, Intel Xeon).", "r²SCAN+rVV10 single point of a slab in our DFT code, 3 runs (24 to 54 atoms): 15 to 60 s each on 16 vCPUs (AMD EPYC, Intel Xeon)."]}